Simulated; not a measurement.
{"series": "Diffusion of Nb in place of Al, with one Al vacancy, along grain boundaries of IrAl (CsCl type)", "what_changes": "the boundary", "about": "These values are gathered from the members' own records, and the series may have further members that aren't given here. A pair of members is compared in the methods that have both. The methods disagree on it if two put it in opposite orders, each by more than any stated margin, and it's otherwise too close to tell if one is within that margin. Signs are counted likewise. A percentage is null where the mean size is within the margin. Agreement between methods doesn't show that they're right.", "quantities": [{"quantity": "migration barrier in the easiest direction, in eV", "methods_and_checks": ["r²SCAN forms and saddles in the DFT code, from a learned potential's search, with the other methods as single points on those structures, scaled to their own lattices. They're at 0 K, with one defect in a small periodic cell. Each migration barrier counts from the lowest state in its own cell, so a boundary that binds the mover can have a higher one than the crystal and still carry more. A migration barrier leaves out the cost of forming the defect. Antisites weren't sought beside a guest, while one of the host's own defects stands for any small group that was found with that atom less or more. Too few measurements could be compared to pass or fail our migration barriers in conducting compounds. The mean error of r²SCAN was 1.56 eV for 3 loosely measured activation energies of guests in films of TiN (205% of their size, with all of ours too high). Such measurements disagree widely, and a film may have open gaps between its grains."], "members": [{"member": "Σ3 (112)[1-10] symmetric tilt boundary", "note": "For Nb in place of Al, with one Al vacancy, at the boundary: its route along [1-10] passes a form with an atom on another element's site, and such routes weren't sought systematically.", "r²SCAN": 2.96, "PBEsol": 2.88, "RPBE": 2.6}, {"member": "Σ5 (310)[001] symmetric tilt boundary", "r²SCAN": 2.86, "PBEsol": 2.8, "RPBE": 2.55}, {"member": "Σ3 (111)[1-10] symmetric tilt boundary", "r²SCAN": 2.26, "PBEsol": 2.28, "RPBE": 2.06}], "agreement": {"margin": 0.05, "all methods": {"on_each_member's_sign": {"agree": 3, "disagree": 0}, "on_each_pair's_order": {"agree": 2, "disagree": 0, "too_close_to_tell": 1}}, "PBEsol against r²SCAN": {"on_each_member's_sign": {"agree": 3, "disagree": 0}, "on_each_pair's_order": {"agree": 3, "disagree": 0}, "mean_difference": -0.04, "mean_absolute_difference_as_percent_of_the_mean_size": 2.0, "mean_absolute_difference_in_changes_between_members_as_percent_of_their_mean_size": 14.3}, "RPBE against r²SCAN": {"on_each_member's_sign": {"agree": 3, "disagree": 0}, "on_each_pair's_order": {"agree": 2, "disagree": 0, "too_close_to_tell": 1}, "mean_difference": -0.29, "mean_absolute_difference_as_percent_of_the_mean_size": 10.8, "mean_absolute_difference_in_changes_between_members_as_percent_of_their_mean_size": 22.9}}}, {"quantity": "segregation energy of the lowest state, in eV (negative where it's bound)", "methods_and_checks": ["r²SCAN forms and saddles in the DFT code, from a learned potential's search, with the other methods as single points on those structures, scaled to their own lattices. They're at 0 K, with one defect in a small periodic cell. Each migration barrier counts from the lowest state in its own cell, so a boundary that binds the mover can have a higher one than the crystal and still carry more. A migration barrier leaves out the cost of forming the defect. Antisites weren't sought beside a guest, while one of the host's own defects stands for any small group that was found with that atom less or more. Too few measurements could be compared to pass or fail our migration barriers in conducting compounds. The mean error of r²SCAN was 1.56 eV for 3 loosely measured activation energies of guests in films of TiN (205% of their size, with all of ours too high). Such measurements disagree widely, and a film may have open gaps between its grains. "], "members": [{"member": "Σ3 (112)[1-10] symmetric tilt boundary", "note": "For Nb in place of Al, with one Al vacancy, at the boundary: its route along [1-10] passes a form with an atom on another element's site, and such routes weren't sought systematically.", "r²SCAN": -0.5, "PBEsol": -0.51, "RPBE": -0.43}, {"member": "Σ5 (310)[001] symmetric tilt boundary"}, {"member": "Σ3 (111)[1-10] symmetric tilt boundary"}]}, {"quantity": "migration barrier in the easiest direction less the perfect crystal's, in eV", "methods_and_checks": ["r²SCAN forms and saddles in the DFT code, from a learned potential's search, with the other methods as single points on those structures, scaled to their own lattices. They're at 0 K, with one defect in a small periodic cell. Each migration barrier counts from the lowest state in its own cell, so a boundary that binds the mover can have a higher one than the crystal and still carry more. A migration barrier leaves out the cost of forming the defect. Antisites weren't sought beside a guest, while one of the host's own defects stands for any small group that was found with that atom less or more. Too few measurements could be compared to pass or fail our migration barriers in conducting compounds. The mean error of r²SCAN was 1.56 eV for 3 loosely measured activation energies of guests in films of TiN (205% of their size, with all of ours too high). Such measurements disagree widely, and a film may have open gaps between its grains."], "members": [{"member": "Σ3 (112)[1-10] symmetric tilt boundary", "note": "For Nb in place of Al, with one Al vacancy, at the boundary: its route along [1-10] passes a form with an atom on another element's site, and such routes weren't sought systematically.", "r²SCAN": -0.93, "PBEsol": -0.93, "RPBE": -0.9}, {"member": "Σ5 (310)[001] symmetric tilt boundary", "r²SCAN": -1.03, "PBEsol": -1.01, "RPBE": -0.94}, {"member": "Σ3 (111)[1-10] symmetric tilt boundary", "r²SCAN": -1.63, "PBEsol": -1.52, "RPBE": -1.43}], "agreement": {"margin": 0.05, "all methods": {"on_each_member's_sign": {"agree": 3, "disagree": 0}, "on_each_pair's_order": {"agree": 2, "disagree": 0, "too_close_to_tell": 1}}, "PBEsol against r²SCAN": {"on_each_member's_sign": {"agree": 3, "disagree": 0}, "on_each_pair's_order": {"agree": 3, "disagree": 0}, "mean_difference": 0.0433, "mean_absolute_difference_as_percent_of_the_mean_size": 3.6, "mean_absolute_difference_in_changes_between_members_as_percent_of_their_mean_size": 15.7}, "RPBE against r²SCAN": {"on_each_member's_sign": {"agree": 3, "disagree": 0}, "on_each_pair's_order": {"agree": 2, "disagree": 0, "too_close_to_tell": 1}, "mean_difference": 0.107, "mean_absolute_difference_as_percent_of_the_mean_size": 8.9, "mean_absolute_difference_in_changes_between_members_as_percent_of_their_mean_size": 24.3}}}, {"quantity": "activation energy of that mover's dilute flux in the easiest direction less the perfect crystal's, in eV (with the segregation energy counted)", "methods_and_checks": ["r²SCAN forms and saddles in the DFT code, from a learned potential's search, with the other methods as single points on those structures, scaled to their own lattices. They're at 0 K, with one defect in a small periodic cell. Each migration barrier counts from the lowest state in its own cell, so a boundary that binds the mover can have a higher one than the crystal and still carry more. A migration barrier leaves out the cost of forming the defect. Antisites weren't sought beside a guest, while one of the host's own defects stands for any small group that was found with that atom less or more. Too few measurements could be compared to pass or fail our migration barriers in conducting compounds. The mean error of r²SCAN was 1.56 eV for 3 loosely measured activation energies of guests in films of TiN (205% of their size, with all of ours too high). Such measurements disagree widely, and a film may have open gaps between its grains. "], "members": [{"member": "Σ3 (112)[1-10] symmetric tilt boundary", "note": "For Nb in place of Al, with one Al vacancy, at the boundary: its route along [1-10] passes a form with an atom on another element's site, and such routes weren't sought systematically.", "r²SCAN": -1.43, "PBEsol": -1.44, "RPBE": -1.33}, {"member": "Σ5 (310)[001] symmetric tilt boundary", "r²SCAN": -2.54, "PBEsol": -2.48, "RPBE": -2.21}, {"member": "Σ3 (111)[1-10] symmetric tilt boundary", "r²SCAN": -2.21, "PBEsol": -2.04, "RPBE": -1.91}], "agreement": {"margin": 0.05, "all methods": {"on_each_member's_sign": {"agree": 3, "disagree": 0}, "on_each_pair's_order": {"agree": 3, "disagree": 0}}, "PBEsol against r²SCAN": {"on_each_member's_sign": {"agree": 3, "disagree": 0}, "on_each_pair's_order": {"agree": 3, "disagree": 0}, "mean_difference": 0.0733, "mean_absolute_difference_as_percent_of_the_mean_size": 3.9, "mean_absolute_difference_in_changes_between_members_as_percent_of_their_mean_size": 16.2}, "RPBE against r²SCAN": {"on_each_member's_sign": {"agree": 3, "disagree": 0}, "on_each_pair's_order": {"agree": 3, "disagree": 0}, "mean_difference": 0.243, "mean_absolute_difference_as_percent_of_the_mean_size": 11.8, "mean_absolute_difference_in_changes_between_members_as_percent_of_their_mean_size": 20.7}}}]}